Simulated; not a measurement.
{"formula": "PtVTe2", "space_group": "P2_1/c", "property": "orbital make-up of the electronic states", "method": {"name": "r²SCAN+rVV10, with Löwdin's projections of the states", "program": "our DFT code", "known_error": "In our tests on 61 crystals, our DFT code and VASP agreed within 0.05 eV on a centre and 1 point on a share nine times in ten, but another choice of orbitals often changes a share by 10 to 60% of itself, and typically moves a centre by 0.1 eV, or by 0.3 for an early metal's d and 0.7 for a metal's p."}, "notes": ["Our DFT code projects the states on free atoms' orbitals, made orthogonal by Löwdin's method, and our own script averages over energy, so counts and shares are approximate.", "A shell's centre is the mean energy of the middle 80% of its filled states, over all its element's atoms, and its marks are the means around their 10% and 90% points. Its count includes its share of the bonds, so a formally empty shell has one too.", "Energies are from the Fermi level, and states are counted down to −12 eV, or −17 for V 3d, Te 5s and Te 5p. A shell may have gaps between its marks, so its centre is a mean and needn't be a level. Weight in a distant band can pull a mark far out, and the centre too.", "Densities of states are of both spins, and are converged to about 5%, except beside narrow peaks and in dips. Those at the Fermi level are averaged over about 0.1 eV, so beside a steep edge they take in its tail.", "The rest of the states lies in shells that aren't named, such as most elements' outer s, or in no orbital, as between the atoms. Most metals' empty p shells aren't projected on, so their neighbours' counts and shares take in part of that weight.", "These states are calculated without spin–orbit coupling, which would split Pt 5d and Te 5p.", "The remaining notes are on the crystal's structure and ground state.", "r²SCAN+rVV10 can give a metal moments that are too large, or that the real one lacks, and can choose the wrong order."], "structure": {"cell": {"a": 8.288, "b": 6.38, "c": 7.918, "beta": 114.88}, "sites": [["Pt", "4e", 0.119, 0.1525, 0.0541], ["V", "4e", 0.0345, 0.529, 0.8206], ["Te", "4e", 0.221, 0.7255, 0.1571], ["Te", "4e", 0.3289, 0.2276, 0.4039]], "relaxed_in": "r²SCAN+rVV10", "starting_structure": "a guess, made by putting other elements into a known structure and scaling its cell"}, "values": {"filled_shells": {"Pt 5d": {"electrons_per_atom": 9.0, "centre_eV": -3.94, "lower_mark_eV": -5.8, "upper_mark_eV": -1.3}, "V 3d": {"electrons_per_atom": 3.9, "centre_eV": -1.81, "lower_mark_eV": -4.8, "upper_mark_eV": -0.4}, "Te 5s": {"electrons_per_atom": 1.9, "centre_eV": -11.66, "lower_mark_eV": -12.7, "upper_mark_eV": -6.4}, "Te 5p": {"electrons_per_atom": 4.2, "centre_eV": -3.4, "lower_mark_eV": -6.0, "upper_mark_eV": -0.9}}, "states_at_the_fermi_level_per_eV_per_atom": 0.35, "mean_states_per_eV_per_atom_in_ranges_from_the_fermi_level": {"−1.5 to 0 eV": 0.82, "−0.3 to 0 eV": 0.41, "0 to 0.3 eV": 0.38, "0 to 1.5 eV": 0.67}, "shares_at_the_fermi_level_percent": {"V 3d": 44, "Te 5p": 32, "Pt 5d": 19, "Te 5s": 1, "the rest": 4}, "states_at_the_fermi_level_per_eV_per_atom_of_its_element": {"Pt 5d": 0.27, "V 3d": 0.62, "Te 5s": 0.005, "Te 5p": 0.22}}, "ground_state": {"method": "r²SCAN+rVV10", "program": "our DFT code", "energy_above_hull_meV_per_atom": 155, "magnetic_order": "antiferromagnetic"}, "notes_on_the_results": {"notes": ["Within 1.5 eV of the Fermi level the density of states, per eV and atom and averaged over about 0.1 eV, is highest (1.16) at −0.85 eV. Within 1.5 eV of the Fermi level it is lowest (0.34) at +0.05 eV."]}, "run_times": {"this_property": ["Our DFT code, r²SCAN+rVV10 single point with density of states (16 atoms, 150 k-points, 891-point k-mesh for the density of states, spin-polarised): 11 min on 16 vCPUs (Intel Xeon)."]}}